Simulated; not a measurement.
{"reaction": "HfCl4 + SiF2 → Hf(SiClF2)Cl3", "what": "Insertion in the gas: SiF2 inserts into the Hf–Cl bond.", "about": "One reaction of two uncharged molecules in the gas. The first is a precursor for atomic layer or chemical vapour deposition, a fragment of one or the product of its earlier exchanges, and the other a co-reactant, etchant, by-product or radical that it may meet. Such reactions run where doses overlap, and are only analogues of those on a surface. The reaction was listed by rule, so the same pair may react faster in another way, and its molecules may never have been made. Each is taken as a monomer, though some, such as BH3 and many of Al's, dimerise. Formulas show which atoms are joined, and no multiple bonds.", "method": {"program": "PySCF 2.15.1, in Gaussian basis sets with density fitting. Elements beyond Kr have scalar-relativistic core potentials, and lighter ones no relativity.", "search": "The learned potential OrbMol-v2 searched each molecule's shapes, conformers and spins. It sought the path from random guesses with the bonds half made, and by drawing the free molecules together, and followed each saddle down on both sides. Isomers of one complex are taken to interconvert freely.", "structures": "The lowest few forms of each molecule and the lowest path's saddles were relaxed in ωB97X-D3(BJ), in def2-TZVP with def2-SVP on C and H. So were that path's intermediates, and the reactants' complex and the deepest one where the potential binds them by over 34 kJ/mol, in one whole spin. That functional also gave the harmonic vibrations (by finite differences), the dipoles, the Mayer bond orders and the Hirshfeld charges, whose free atoms are spherical, spin-restricted Hartree–Fock ones.", "energies": "Single points on those structures in def2-TZVPD, with no counterpoise correction. ωB97M-V is the main method, and each molecule has the spin that is lowest in it. Open shells are unrestricted, and so is a singlet saddle, pair's complex or molecule with a partly filled d shell, where ωB97X-D3(BJ) finds that lower. Those states were tested for stability only in that functional, from which the others start. The d⁰ molecules of Cr, Ru and Os were tested too, unless a doubt says otherwise, but are taken as open shells only where all four functionals prefer that by 8 kJ/mol or more, since exact exchange favours it. Other singlet molecules are restricted and untested. r²SCAN has no exact exchange, and usually puts barriers too low. Spin–orbit coupling is left out, but for the levels of free O, OH and halogen atoms, which are from separate first-order PBE0 runs in our DFT code.", "CCSD(T)": "On restricted Hartree–Fock orbitals with a frozen core, in def2-TZVPP, plus MP2's change on going to def2-QZVPP. It isn't extrapolated to a complete basis. Transition metals' outer s and p shells, and the d shells of Ga to Br and In to I, are correlated in these valence bases with no counterpoise correction, which overbinds their saddles and complexes (by up to 26 kJ/mol, or 39%, in a few tests in MP2).", "thermal_terms": "Ideal gases at 1 bar, of rigid rotors with unscaled harmonic vibrations, each in one conformer. The entropy of modes under about 100 cm⁻¹ is damped by Grimme's formula. All the methods share these terms."}, "known_errors": ["Against measurements on small molecules, ωB97M-V missed three of our five marks. Its reaction enthalpies are off by 7 kJ/mol on average (8%) in 27 cases with no transition metal, which passed, and by 20 (24%) in 14 with one, which missed. Its 16 rates of abstraction are off threefold on average, which passed. Its 12 other rates are off twentyfold, and their changes between like cases by 106%, which missed. The worst are its only two of transition metals: Ti(NMe2)4 with NH3 is ten million times too slow, for no known reason, and Fe(CO)4 with H2, which changes spin, 20,000 times too fast. Its 20 activation energies are off by 7 kJ/mol (42%), which missed. In that order CCSD(T), which lacks that Ti case, is off by 6%, 16%, elevenfold, eightfold and 21%. Four more cases have no calculated rate. Nearly all the rates are of silanes and germanes, and none is of Mo, W, Ru, Rh or Ir, nor of an exchange between centres, a silylation, an addition to an oxo or a transfer of O.", "In 47 random cases with a rate, most of them small, a separate search from other random starts gave one over ten times higher in 1 (2%), by 300,000 times, and over ten times lower in 2.", "DFT refines only the potential's lowest saddle for a stage, unless that fails. "], "molecules": {"HfCl4": {"spin": "singlet", "reacting_bonds": ["Hf–Cl 2.31 Å, order 1.17"], "charges_e": ["Hf +0.66"], "dipole_D": 0.0, "symmetry_number": 12}, "SiF2": {"spin": "singlet", "dipole_D": 1.09, "symmetry_number": 2}, "Hf(SiClF2)Cl3": {"spin": "singlet", "reacting_bonds": ["Hf–Si 2.65 Å, order 0.84", "Si–Cl 2.19 Å, order 0.86"], "charges_e": ["Hf +0.54", "Si +0.36"], "dipole_D": 0.46, "symmetry_number": 1}}, "the_parted_bond_in_the_product": "Hf–Cl 2.69 Å, order 0.42", "reaction_enthalpy_at_298_K_kJ_mol": {"ωB97M-V": -14.6, "PW6B95-D3(BJ)": -27.5, "PBE0-D3(BJ)": -37.8, "r²SCAN-D4": -39.6, "CCSD(T)": -20.4, "range": "25.0 kJ/mol, 89% of their mean size", "signs": "agree"}, "of_which_zero_point_kJ_mol": 6.2, "reaction_entropy_at_298_K_J_mol_K": -151.3, "ωB97M-V_reaction_free_energy_at_1_bar_kJ_mol": {"100 °C": 42.5, "200 °C": 58.5, "300 °C": 74.4, "400 °C": 90.2}, "paths": [{"whole_spin": "singlet", "tries": 192, "path": "The lowest found, which DFT didn't confirm whole, so it has no rate. A lower one may exist.", "stages": [{"saddle_between": "the reactants' complex and an intermediate with both the old and the new bonds, by descents in DFT", "imaginary_mode_cm-1": "43i", "enthalpy_over_the_free_reactants_at_298_K_kJ_mol": {"ωB97M-V": -36.1, "PW6B95-D3(BJ)": -37.8, "PBE0-D3(BJ)": -33.4, "r²SCAN-D4": -37.6, "CCSD(T)": -27.2, "range": "10.6 kJ/mol, 31% of their mean size", "signs": "agree"}, "of_which_zero_point_kJ_mol": 3.7, "entropy_at_298_K_J_mol_K": -167.0, "parting": ["Hf–Cl 2.50 Å, order 0.65"], "forming": ["Hf–Si 3.27 Å, order 0.04", "Si–Cl 2.45 Å, order 0.55"], "other_bonds_between_the_two": ["Hf–F 2.22 Å, order 0.32"], "charge_on_the_first_reactants_atoms_e": 0.0, "structure_Å": "Hf 0.00 0.00 0.00; Cl -0.47 1.79 1.37; Cl -2.14 -1.17 -0.55; Cl 0.57 -1.68 1.49; Cl 2.06 0.35 -1.00; F -0.39 -1.14 -2.86; Si -1.73 -0.21 -2.77; F -0.88 0.98 -1.79"}, {"no_saddle_in_DFT": "The potential has one between an intermediate with both the old and the new bonds and the product. DFT converged one from it, but its descents didn't reach those minima.", "electronic_energy_of_the_potentials_saddle_over_the_free_reactants_kJ_mol": {"ωB97M-V": -20.5, "PW6B95-D3(BJ)": -32.7, "PBE0-D3(BJ)": -42.4, "r²SCAN-D4": -44.9, "range": "24.4 kJ/mol, 69% of their mean size", "signs": "agree"}}], "lowest_complexes_found": [{"what": "an intermediate with both the old and the new bonds", "enthalpy_over_the_free_reactants_at_298_K_kJ_mol": {"ωB97M-V": -50.8, "PW6B95-D3(BJ)": -52.8, "PBE0-D3(BJ)": -43.4, "r²SCAN-D4": -50.2, "range": "9.4 kJ/mol, 19% of their mean size", "signs": "agree"}, "entropy_at_298_K_J_mol_K": -165.0, "parting": ["Hf–Cl 2.63 Å, order 0.45"], "forming": ["Hf–Si 3.01 Å, order 0.04", "Si–Cl 2.28 Å, order 0.79"], "other_bonds_between_the_two": ["Hf–F 2.28 Å, order 0.29", "Hf–F 2.27 Å, order 0.29"], "charge_on_the_first_reactants_atoms_e": -0.03}, {"what": "the reactants' complex", "enthalpy_over_the_free_reactants_at_298_K_kJ_mol": {"ωB97M-V": -38.8, "PW6B95-D3(BJ)": -39.1, "PBE0-D3(BJ)": -37.6, "r²SCAN-D4": -40.9, "range": "3.3 kJ/mol, 8% of their mean size", "signs": "agree"}, "entropy_at_298_K_J_mol_K": -145.5, "parting": ["Hf–Cl 2.46 Å, order 0.72"], "forming": ["Hf–Si 3.41 Å, order 0.04", "Si–Cl 2.51 Å, order 0.47"], "other_bonds_between_the_two": ["Hf–F 2.22 Å, order 0.32"], "charge_on_the_first_reactants_atoms_e": 0.01}]}], "notes_on_the_results": {"doubts": ["In the product the parted bond is only 0.38 Å longer than it was, so some of it remains, as a bridge or as in a σ complex."]}, "run_times": ["search over shapes, conformers and spins, with the learned potential OrbMol-v2, 3 runs (3 to 8 atoms): 10 to 25 s each on 4 vCPUs (AMD EPYC).", "ωB97X-D3(BJ) relaxations and vibrations, and single points in four functionals, in PySCF, 2 runs (5 to 8 atoms): 181 to 1,034 s each on 8 vCPUs (AMD EPYC).", "ωB97X-D3(BJ) relaxations and vibrations, and single points in four functionals, in PySCF (3 atoms): 40 s on 4 vCPUs (AMD EPYC).", "search for a reaction's path, with the learned potential OrbMol-v2, 2 runs (8 atoms): 129 to 183 s each on 16 vCPUs (AMD EPYC, Intel Xeon).", "ωB97X-D3(BJ) saddle search and vibrations, and single points in four functionals, in PySCF, 2 runs (8 atoms): 1,775 to 1,980 s each on 8 vCPUs (AMD EPYC, Intel Xeon).", "ωB97X-D3(BJ) relaxation of a complex, its vibrations, and single points in four functionals, in PySCF, 2 runs (8 atoms): 720 to 913 s each on 8 vCPUs (AMD EPYC, Intel Xeon).", "CCSD(T) in a triple-zeta basis, and MP2 in that and a quadruple-zeta one, in PySCF, 2 runs (8 atoms): 1,322 to 1,902 s each on 16 vCPUs (AMD EPYC, Intel Xeon).", "CCSD(T) in a triple-zeta basis, and MP2 in that and a quadruple-zeta one, in PySCF (5 atoms): 256 s on 8 vCPUs (AMD EPYC).", "CCSD(T) in a triple-zeta basis, and MP2 in that and a quadruple-zeta one, in PySCF (3 atoms): 43 s on 4 vCPUs (AMD EPYC)."]}